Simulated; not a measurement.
{"formula": "KBeAcF6", "space_group": "P2_1/m", "property": "effective masses", "method": {"name": "r²SCAN without spin–orbit coupling or phonons, as the bare bands' conductivity masses, averaged over each edge's carriers at 300 K", "program": "The DFT code and BoltzTraP2 26.3.1"}, "notes": ["A carrier's mass is the harmonic mean over directions.", "The distance to the next band is the least at one k-point, among the states within 0.1 eV of the edge.", "Spin–orbit coupling on its heavy atoms can change the masses markedly.", "Coordinates of k are in the reciprocal axes of the conventional cell.", "The remaining notes are on the crystal's structure and ground state.", "The gap of a halide in r²SCAN is typically 25 to 35% too narrow, by our tests."], "caution": "Some of these results are doubtful; see the notes after them.", "values": {"electron_mass_mₑ": 0.55, "electron_masses_by_direction_mₑ": {"at 14° from the normal to the ab plane": 0.52, "at 14° from a": 0.57, "along b": 0.58}, "electron_density_of_states_mass_mₑ": 0.55, "effective_density_of_conduction_states_at_300_K_per_cm3": 1e+19, "conduction_bottom_at": "Γ", "distance_to_the_next_conduction_band_eV": 1.19, "hole_mass_mₑ": 7.3, "hole_masses_by_direction_mₑ": {"along b": 3.1, "at 3° from [10−1]": 19, "at 10° from [101]": 30}, "hole_density_of_states_mass_mₑ": 12, "effective_density_of_valence_states_at_300_K_per_cm3": 1.1e+21, "valence_top_at": "zone-boundary point k = (0, 0, 0.5)", "distance_to_the_next_valence_band_eV": 0.0}, "structure": {"cell": {"a": 6.092, "b": 6.482, "c": 7.493, "beta": 111.21}, "sites": [["K", "2e", 0.0692, 0.25, 0.208], ["Be", "2e", 0.7421, 0.25, 0.5], ["Ac", "2e", 0.3865, 0.25, 0.8121], ["F", "2e", 0.4961, 0.25, 0.5161], ["F", "2e", 0.9352, 0.25, 0.7032], ["F", "4f", 0.2281, 0.5613, 0.6156], ["F", "4f", 0.2893, 0.4983, 0.0313]], "relaxed_in": "r²SCAN", "starting_structure": "a guess, made by putting other elements into another crystal's structure, and relaxing or resizing it with learned potentials"}, "ground_state": {"method": "r²SCAN", "program": "dft", "energy_above_hull_meV_per_atom": 35, "magnetic_order": "none"}, "notes_on_the_results": {"notes": ["HSE06 puts the valence top at Γ, so the holes' masses may differ from these.", "With spin–orbit coupling the valence top is at Γ, so the holes' masses may differ from these."], "on_the_method": {"known_error": "We have no test on bands as narrow as its holes', whose masses depend strongly on the functional, and whose real carriers often hop as small polarons, while in our tests the electrons' masses of 12 semiconductors were 8% off HSE06's."}}, "run_times": {"this_property": ["r²SCAN single point with band energies, 5 runs (18 atoms, 36 k-points): from 12 s (bands at 63 k-points) to 46 s (bands at 320 k-points) on 16 vCPUs (Intel Xeon), summing to 2.5 min.", "r²SCAN single point with band energies (18 atoms, 36 k-points, bands at 1 k-point): 25 s on 4 vCPUs (Intel Xeon).", "BoltzTraP2, band interpolation and Boltzmann transport (18 atoms, 12 bands, 536 irreducible k-points): 11 s on 4 vCPUs (AMD EPYC).", "Together these used 43 vCPU-minutes."]}}